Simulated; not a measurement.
{"material": "Pm-3m YbHg(110) on P-3m1 GeSb₄Te₇(0001)", "family": "metals on semiconductors and insulators", "design": {"substrate": "GeSb4Te7", "film": "YbHg", "fit": 1}, "method": "Our DFT code. r²SCAN+rVV10 with PAW at 480 eV and a dipole correction, on two stoichiometric slabs that meet at one interface, in vacuum. A metal's slab is about 12 Å thick, and another's about 18 to 22 Å, or less in the densest crystals. The learned potential PET-MAD, with D3, thins the strained film, relaxes each slab's far face, and searches the placings of a few stored endings. It moves a magnetic metal, and some other magnets, only as a whole, and those thin as a usual metal does. For up to three pairs of endings, DFT then relaxes up to 6 Å on each side of the interface, with the rest of the film rigid, and the same atoms of each slab alone. The values are those of the pair with the highest work of separation less the cost of its two cuts, which is the potential's less what the bare slabs gain in DFT. Band edges are the unstrained bulk crystals' in HSE06, plus spin–orbit shifts from r²SCAN in VASP where an element is as heavy as Cu (in a magnet, only with Se, Br, Te or I). They are lined up by the atoms' potentials in each slab's middle, and followed to the interface along any field there. Where a metal's carriers enter r²SCAN's own bands, they are read just behind the relaxed atoms. The crystals were relaxed once beforehand in VASP's r²SCAN+rVV10, and PET-MAD ranked their faces.", "check_against_measurements": {"summary": "The barriers were compared with published measurements on 249 pairs, whatever face was measured and with a pair's two barriers related by its measured gap, and were 0.45 eV off for electrons and 0.53 for holes (root mean square), with the largest misses on wide gaps. Their differences between two substrates under one metal beat predicting none, though for electrons only narrowly without the gaps of over 5 eV, but those between two metals on one substrate didn't: they were 0.44 eV off against 0.38, though 70% of those measured at 0.2 eV or more had the right sign. The works were compared with those of 62 pairs, mostly from liquid drops on ceramics or glass and then raised by 28% (the median by which the solid metals' calculated surface energies exceed their liquids' measured surface tensions), and were 0.76 J/m² too high on average, most of all on nitrides, SiC and diamond, and their differences were worse than predicting none (1.04 against 0.54 J/m²). The dipole is unchecked. Where two metals' barriers were calculated to differ by 0.65 eV or more, the measured difference was typically a third of that, so a ranking of metals is the calculation's, and may not hold in real contacts. The 25 electron barriers that were calculated at 0.6 eV or less, with 1.5 eV or more for holes, were 0.5 eV too low on average. About a fifth of the library was added after this comparison: most of its magnets, ordered alloys and semimetals, every crystal of over 24 atoms, and those with Pr, Nd or a noble gas. Eleven electron barriers with those metals, seven of them Cr's, were then 0.77 eV off, or 0.43 without Cr on BN, which was 2.2 eV too low. Three more were stopped unfinished.", "properties": {"electron barrier": {"bar": "missed, with an error in a change of substrate of 0.63 eV, against a bar of 0.40 and 1.31 for predicting no change", "least_change_taken_as_resolved": "0.65 eV"}, "hole barrier": {"bar": "missed, with an error in a change of substrate of 0.80 eV, against a bar of 0.40 and 1.71 for predicting no change", "least_change_taken_as_resolved": "0.8 eV"}}, "failed": {"a barrier's change between two metals on one substrate": "an error of 0.44 eV, against a bar of 0.40 and 0.38 for predicting no change", "work of separation": "an error in a change of 1.04 J/m², against a bar of 0.45 and 0.54 for predicting no change"}}, "known_limit": "Against measurements of liquid metals on crystals with a gap, this method's works of separation did worse than predicting no change. They are those of ideal, clean faces, and can be many times the measured ones, above all on diamond, SiC and nitrides.", "no_result": "The band edges of bulk GeSb₄Te₇ couldn't be calculated, so no DFT was run on the interface. The electrons did not reach self-consistency.", "run_times": ["structure search with the learned potential PET-MAD and D3 (100 atoms): 167 s on 16 vCPUs (AMD EPYC).", "r²SCAN+rVV10 potentials and edges of a bulk crystal in our DFT code (12 atoms): 17 s on 16 vCPUs (AMD EPYC).", "HSE06 band edges of a bulk crystal in our DFT code (12 atoms): 36 s on 16 vCPUs (AMD EPYC).", "a step, with no result: 393 s on 16 vCPUs (AMD EPYC)."]}